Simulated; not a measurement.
{"series": "Thermal ALD on NbSi₂(10-12) from NbH3Cp2", "what_changes": "the co-reactant", "about": "These values are gathered from the members' own records, and the series may have further members that aren't given here. A pair of members is compared in the methods that have both. The methods disagree on it if two put it in opposite orders, each by more than any stated margin, and it's otherwise too close to tell if one is within that margin. Signs are counted likewise. A percentage is null where the mean size is within the margin. Agreement between methods doesn't show that they're right.", "quantities": [{"quantity": "the width of the film's window of self-limited growth up to 400 °C, in K (25 for each temperature in it)", "methods_and_checks": ["Our own mean-field simulations of thermal ALD on one face of the film, every 25 °C from 50 to 650 °C, with rate constants from plane-wave DFT: rev-vdW-DF2's structures and vibrations, and each functional's single points. Doses are 10 Pa of the precursor for 2 s and 100 Pa of each co-reactant for 10 s. optB88-vdW is close kin to rev-vdW-DF2, and RPBE has no dispersion, which can give a molecule a false barrier to landing. The model has only the film's own surface and buries free carbon only where a quantity says so, so it can miss the decomposition that ends a real window. It assumes that by-products never return, so that an uphill cycle can run, that a dose of Si or B limits itself, and that just one layer of a compound film can react in a cycle, and mixes freely. It also assumes that H and a co-reactant's own species don't crowd the precursor's, though in DFT's layers they do. Many windows rest on that, so a note gives rev-vdW-DF2's value with shared crowding where it differs. Each cycle has its own list of steps, whose choice can change a carbon-bearing precursor's growth hundreds of times, and decide whether there is any. A full layer can jam, since a step's products need their whole size in it, which can give a false lack of growth. Growth can be very sensitive to those sizes: making one residue 7% smaller cut one cycle's a hundredfold, and giving fragments that differ only in H their own sizes, in place of one, moved some onsets by over 200 K, in several functionals alike. Growth counts as the film's where it's near its composition, the precursor doesn't go on depositing with its residues, and no one foreign solid stays favoured, with over one atom a nm² of its foreign elements on the face, through all the doses (in unlimited growth, the precursor's) of the last cycle, or of most of the last ones where they swing. One usually is after some dose, so a real film may be impure. Growth doesn't count as self-limited where a longer dose of the precursor, or of a co-reactant with Al or Zn, was found to raise the deposit steeply, to several layers. All four functionals put every checked deposition from a halide, a carbonyl or RuO4 too far uphill, by about half of its enthalpy's mean size, so a lack of growth, or etching, may be false even where they agree. This model missed our pass mark against published processes (70% of each outcome right, and temperatures within 50 K, better than guessing their median and 75% in order). So did an earlier version, whose cases guided its changes. It ran at its own doses, on flat faces, and is fitted to no case, but wasn't built blind to any. Growth counted, self-limited or not, at any temperature that the paper tried, unless one foreign solid stayed favoured. The figures are rev-vdW-DF2's. Its new cases are too few for a pass. Of 6 processes that grew the metal, it grew it in 3, but all of those are just old cases with one more dose. In 6 that grew an oxide or a nitride, it grew no metal, but nothing else either. For 7 precursors, its temperatures of decomposition were a mean 219 K from the published ones (42% of the absolute temperature; +162 K with its sign), or 120 K (23%; +40 K) if their carbon can become graphite, against 85 K for guessing their median. Many of the published ones are only upper bounds, and one is disputed. On the old cases, which are no test of the changes, it grew the metal in 19 of the 24 that did (RPBE in 4, and rev-vdW-DF2 in 2 if every adsorbate crowds every other), and wrongly in 3 of the 11 that didn't. It was off by 78 K (16%; +58 K) in 18 lowest reported temperatures of growth, against 47 K for guessing, and by 267 K (50%; +255 K) in 8 of decomposition, or 126 K (24%; +37 K) with graphite, against 86 K. Temperatures outside 50 to 650 °C count as those ends, and without graphite 9 of the 15 precursors didn't decompose below 650 °C. Most of the processes that grew the metal burn the ligands of Ru, Rh or Ir, and none confirms the model's growth from a chloride, or of a silicide or an aluminide. The model also missed our pass mark on published processes for Co, Cu, Ni, Pt, W and four nitrides, with no silicide or aluminide among them. They were listed beforehand, but the model was then changed after runs on closely related cycles, and a few weren't calculated. In rev-vdW-DF2 it grew the metal in 13 of 15 that did (7 if every adsorbate crowds every other, and 4 in RPBE), though two of those were only a Cu precursor's own decomposition. The count stayed at 13 until more of nitrogen's steps were added, which made it 14, but that came after these results had been seen, so the gain is no test. It grew the metal in just 2 of 12 more that had been set aside as poorer tests. It grew a conducting nitride in 2 of 10 that did, and only from 450 °C. Of 28 that gave an oxide, another nitride or nothing, it wrongly grew the conductor in 11 (4 with that crowding), and nothing in 14. With O₂ or O₃ as the only co-reactant, all 12 processes of Co, Cu, Ni and W really gave oxides, but it gave the metal in 7. It was off by a mean 122 K (23% of the absolute temperature; +89 K with its sign) in 11 lowest reported temperatures of growth, most of all on the nitrides, against 79 K for guessing their median. In 11 temperatures of decomposition, many only bounds and none on Cu or Ni, it was off by 264 K (51%; +264 K), or 135 K (26%; +84 K) with graphite, against 66 K. Those figures count as 650 °C the 2 that didn't grow below that, and the 7 that didn't decompose (1 with graphite)."], "members": [{"member": "Si2Cl6 and then H2", "note": "The precursor's carbon has no sink in the model's main runs, so any that stays shuts the face, and limits the growth by assumption. A lack of deposition by the precursor alone, or a window's upper end, is therefore no sign that it's stable. In the other limit, if its carbon can also become graphite with no barrier, which may be too easy, the precursor alone first goes on depositing at 625 °C in rev-vdW-DF2. Only bare C atoms and chains become graphite, so any other fragments can jam the face, and delay that by over 100 K. Near or below the simulated amounts of Nb(Cp)* and Si*, DFT's layers rebuild the face or react, so their saturation is unsure, and a real face may go on reacting.", "rev-vdW-DF2": 0.0, "r²SCAN+rVV10": 0.0, "optB88-vdW": 0.0, "RPBE": 0.0}, {"member": "Si2H6", "note": "The precursor's carbon has no sink in the model's main runs, so any that stays shuts the face, and limits the growth by assumption. A lack of deposition by the precursor alone, or a window's upper end, is therefore no sign that it's stable. In the other limit, if its carbon can also become graphite with no barrier, which may be too easy, the precursor alone first goes on depositing at 625 °C in rev-vdW-DF2. Only bare C atoms and chains become graphite, so any other fragments can jam the face, and delay that by over 100 K. Near or below the simulated amounts of Nb(Cp)* and Si*, DFT's layers rebuild the face or react, so their saturation is unsure, and a real face may go on reacting.", "rev-vdW-DF2": 0.0, "r²SCAN+rVV10": 0.0, "optB88-vdW": 0.0, "RPBE": 0.0}, {"member": "Si3H8", "note": "The precursor's carbon has no sink in the model's main runs, so any that stays shuts the face, and limits the growth by assumption. A lack of deposition by the precursor alone, or a window's upper end, is therefore no sign that it's stable. In the other limit, if its carbon can also become graphite with no barrier, which may be too easy, the precursor alone first goes on depositing at 625 °C in rev-vdW-DF2. Only bare C atoms and chains become graphite, so any other fragments can jam the face, and delay that by over 100 K. Near or below the simulated amounts of Nb(Cp)* and Si*, DFT's layers rebuild the face or react, so their saturation is unsure, and a real face may go on reacting.", "rev-vdW-DF2": 0.0, "r²SCAN+rVV10": 0.0, "optB88-vdW": 0.0, "RPBE": 0.0}, {"member": "SiCl4 and then H2", "note": "The precursor's carbon has no sink in the model's main runs, so any that stays shuts the face, and limits the growth by assumption. A lack of deposition by the precursor alone, or a window's upper end, is therefore no sign that it's stable. In the other limit, if its carbon can also become graphite with no barrier, which may be too easy, the precursor alone first goes on depositing at 625 °C in rev-vdW-DF2. Only bare C atoms and chains become graphite, so any other fragments can jam the face, and delay that by over 100 K. Near or below the simulated amounts of Nb(Cp)* and Si*, DFT's layers rebuild the face or react, so their saturation is unsure, and a real face may go on reacting.", "rev-vdW-DF2": 0.0, "r²SCAN+rVV10": 0.0, "optB88-vdW": 0.0, "RPBE": 0.0}, {"member": "SiH2Cl2", "note": "The precursor's carbon has no sink in the model's main runs, so any that stays shuts the face, and limits the growth by assumption. A lack of deposition by the precursor alone, or a window's upper end, is therefore no sign that it's stable. In the other limit, if its carbon can also become graphite with no barrier, which may be too easy, the precursor alone first goes on depositing at 625 °C in rev-vdW-DF2. Only bare C atoms and chains become graphite, so any other fragments can jam the face, and delay that by over 100 K. Near or below the simulated amounts of Nb(Cp)*, Cl* and Si*, DFT's layers rebuild the face or react, so their saturation is unsure, and a real face may go on reacting.", "rev-vdW-DF2": 0.0, "r²SCAN+rVV10": 0.0, "optB88-vdW": 0.0, "RPBE": 0.0}, {"member": "SiH2I2", "note": "The precursor's carbon has no sink in the model's main runs, so any that stays shuts the face, and limits the growth by assumption. A lack of deposition by the precursor alone, or a window's upper end, is therefore no sign that it's stable. In the other limit, if its carbon can also become graphite with no barrier, which may be too easy, the precursor alone first goes on depositing at 625 °C in rev-vdW-DF2. Only bare C atoms and chains become graphite, so any other fragments can jam the face, and delay that by over 100 K. Near or below the simulated amounts of Nb(Cp)* and Si*, DFT's layers rebuild the face or react, so their saturation is unsure, and a real face may go on reacting.", "rev-vdW-DF2": 0.0, "r²SCAN+rVV10": 0.0, "optB88-vdW": 0.0, "RPBE": 0.0}, {"member": "SiH3CH3", "note": "The precursor's carbon has no sink in the model's main runs, so any that stays shuts the face, and limits the growth by assumption. A lack of deposition by the precursor alone, or a window's upper end, is therefore no sign that it's stable. In the other limit, if its carbon can also become graphite with no barrier, which may be too easy, the precursor alone first goes on depositing at 625 °C in rev-vdW-DF2. Only bare C atoms and chains become graphite, so any other fragments can jam the face, and delay that by over 100 K. Near or below the simulated amounts of Nb(Cp)* and Si*, DFT's layers rebuild the face or react, so their saturation is unsure, and a real face may go on reacting.", "rev-vdW-DF2": 0.0, "r²SCAN+rVV10": 0.0, "optB88-vdW": 0.0, "RPBE": 0.0}, {"member": "SiH3Cl", "note": "The precursor's carbon has no sink in the model's main runs, so any that stays shuts the face, and limits the growth by assumption. A lack of deposition by the precursor alone, or a window's upper end, is therefore no sign that it's stable. In the other limit, if its carbon can also become graphite with no barrier, which may be too easy, the precursor alone first goes on depositing at 625 °C in rev-vdW-DF2. Only bare C atoms and chains become graphite, so any other fragments can jam the face, and delay that by over 100 K. Near or below the simulated amounts of Nb(Cp)*, Si* and SiCl*, DFT's layers rebuild the face or react, so their saturation is unsure, and a real face may go on reacting.", "rev-vdW-DF2": 0.0, "r²SCAN+rVV10": 0.0, "optB88-vdW": 0.0, "RPBE": 0.0}, {"member": "SiH3N(CH3)2", "note": "The precursor's carbon has no sink in the model's main runs, so any that stays shuts the face, and limits the growth by assumption. A lack of deposition by the precursor alone, or a window's upper end, is therefore no sign that it's stable. In the other limit, if its carbon can also become graphite with no barrier, which may be too easy, the precursor alone first goes on depositing at 625 °C in rev-vdW-DF2. Only bare C atoms and chains become graphite, so any other fragments can jam the face, and delay that by over 100 K. Near or below the simulated amounts of Nb(Cp)* and Si*, DFT's layers rebuild the face or react, so their saturation is unsure, and a real face may go on reacting.", "rev-vdW-DF2": 0.0, "r²SCAN+rVV10": 0.0, "optB88-vdW": 0.0, "RPBE": 0.0}, {"member": "SiH4", "note": "The precursor's carbon has no sink in the model's main runs, so any that stays shuts the face, and limits the growth by assumption. A lack of deposition by the precursor alone, or a window's upper end, is therefore no sign that it's stable. In the other limit, if its carbon can also become graphite with no barrier, which may be too easy, the precursor alone first goes on depositing at 625 °C in rev-vdW-DF2. Only bare C atoms and chains become graphite, so any other fragments can jam the face, and delay that by over 100 K. Near or below the simulated amounts of Nb(Cp)* and Si*, DFT's layers rebuild the face or react, so their saturation is unsure, and a real face may go on reacting.", "rev-vdW-DF2": 0.0, "r²SCAN+rVV10": 0.0, "optB88-vdW": 0.0, "RPBE": 0.0}, {"member": "SiH4 and then H2", "note": "The precursor's carbon has no sink in the model's main runs, so any that stays shuts the face, and limits the growth by assumption. A lack of deposition by the precursor alone, or a window's upper end, is therefore no sign that it's stable. In the other limit, if its carbon can also become graphite with no barrier, which may be too easy, the precursor alone first goes on depositing at 625 °C in rev-vdW-DF2. Only bare C atoms and chains become graphite, so any other fragments can jam the face, and delay that by over 100 K. Near or below the simulated amounts of Nb(Cp)* and Si*, DFT's layers rebuild the face or react, so their saturation is unsure, and a real face may go on reacting.", "rev-vdW-DF2": 0.0, "r²SCAN+rVV10": 0.0, "optB88-vdW": 0.0, "RPBE": 0.0}, {"member": "SiHCl3 and then H2", "note": "The precursor's carbon has no sink in the model's main runs, so any that stays shuts the face, and limits the growth by assumption. A lack of deposition by the precursor alone, or a window's upper end, is therefore no sign that it's stable. In the other limit, if its carbon can also become graphite with no barrier, which may be too easy, the precursor alone first goes on depositing at 625 °C in rev-vdW-DF2. Only bare C atoms and chains become graphite, so any other fragments can jam the face, and delay that by over 100 K. Near or below the simulated amounts of Nb(Cp)*, Cl* and Si*, DFT's layers rebuild the face or react, so their saturation is unsure, and a real face may go on reacting.", "rev-vdW-DF2": 0.0, "r²SCAN+rVV10": 0.0, "optB88-vdW": 0.0, "RPBE": 0.0}], "agreement": {"margin": 25.0, "all methods but RPBE": {"on_each_member's_sign": {"agree": 0, "disagree": 0, "too_close_to_tell": 12}, "on_each_pair's_order": {"agree": 0, "disagree": 0, "too_close_to_tell": 66}}, "all methods": {"on_each_member's_sign": {"agree": 0, "disagree": 0, "too_close_to_tell": 12}, "on_each_pair's_order": {"agree": 0, "disagree": 0, "too_close_to_tell": 66}}, "r²SCAN+rVV10 against rev-vdW-DF2": {"on_each_member's_sign": {"agree": 0, "disagree": 0, "too_close_to_tell": 12}, "on_each_pair's_order": {"agree": 0, "disagree": 0, "too_close_to_tell": 66}, "mean_difference": 0.0, "mean_absolute_difference_as_percent_of_the_mean_size": null, "mean_absolute_difference_in_changes_between_members_as_percent_of_their_mean_size": null}, "optB88-vdW against rev-vdW-DF2": {"on_each_member's_sign": {"agree": 0, "disagree": 0, "too_close_to_tell": 12}, "on_each_pair's_order": {"agree": 0, "disagree": 0, "too_close_to_tell": 66}, "mean_difference": 0.0, "mean_absolute_difference_as_percent_of_the_mean_size": null, "mean_absolute_difference_in_changes_between_members_as_percent_of_their_mean_size": null}, "RPBE against rev-vdW-DF2": {"on_each_member's_sign": {"agree": 0, "disagree": 0, "too_close_to_tell": 12}, "on_each_pair's_order": {"agree": 0, "disagree": 0, "too_close_to_tell": 66}, "mean_difference": 0.0, "mean_absolute_difference_as_percent_of_the_mean_size": null, "mean_absolute_difference_in_changes_between_members_as_percent_of_their_mean_size": null}}}]}